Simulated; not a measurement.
{"formula": "Co2Pt7", "space_group": "Fmmm", "property": "Bader charges", "method": {"name": "r²SCAN, with Bader's analysis of the density", "program": "our DFT code", "known_error": "In our tests on over 100 crystals, our DFT code's and VASP's mean charges of an element differed by 0.01 e in the median, and by about 0.3 e at most, in perchlorates, where our DFT code's match a calculation with all the electrons."}, "notes": ["Sites are numbered by element in the order of the structure's list, and are given only where an element's atoms differ by 0.05 e or more.", "A Bader charge is not an oxidation state: in a salt it's usually smaller, and in an alloy it also counts how the atoms share the space.", "Our own script averages the atoms' charges, and gives any maximum of the density on a bond between two like atoms of a non-metal or metalloid to those atoms.", "Electrons between the atoms, as in an electride, count as an atom's unless the density has a maximum there.", "The values leave out spin–orbit coupling.", "The remaining notes are on the crystal's structure and ground state.", "r²SCAN can give a metal moments that are too large, or that the real one lacks, and can choose the wrong order."], "values": {"mean_charges_e": {"Co": 0.73, "Pt": -0.21}, "charges_of_unlike_sites_e": {"Pt1": -0.19, "Pt2": -0.17, "Pt3": -0.23}, "mean_basin_volumes_Å3": {"Co": 9.7, "Pt": 15.9}}, "structure": {"cell": {"a": 3.855, "b": 11.635, "c": 11.658}, "sites": [["Co", "8h", 0, 0.3316, 0], ["Pt", "4a", 0, 0, 0], ["Pt", "8i", 0, 0, 0.3358], ["Pt", "16m", 0, 0.1696, 0.159]], "relaxed_in": "r²SCAN", "starting_structure": "a guess, made by putting other elements into another crystal's structure, and relaxing or resizing it with learned potentials"}, "ground_state": {"method": "r²SCAN", "program": "our DFT code", "energy_above_hull_meV_per_atom": 0, "magnetic_order": "ferromagnetic"}, "run_times": {"this_property": ["Our DFT code, r²SCAN single point with Bader charges (9 atoms, 1,296 k-points, spin-polarised): 85 s on 16 vCPUs (AMD EPYC)."]}}